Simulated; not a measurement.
{"reaction": "SiBr4 + Zn(C2H5)2 → SiBr3CH2CH3 + Zn(C2H5)Br", "what": "Exchange of ligands in the gas: Br on Si changes places with C2H5 on the Zn of Zn(C2H5)2.", "about": "One reaction of two uncharged molecules in the gas. The first is a precursor for atomic layer or chemical vapour deposition, a fragment of one or the product of its earlier exchanges, and the other a co-reactant, etchant, by-product or radical that it may meet. Such reactions run where doses overlap, and are only analogues of those on a surface. The reaction was listed by rule, so the same pair may react faster in another way, and its molecules may never have been made. Each is taken as a monomer, though some, such as BH3 and many of Al's, dimerise. Formulas show which atoms are joined, and no multiple bonds.", "method": {"program": "PySCF 2.15.1, in Gaussian basis sets with density fitting. Elements beyond Kr have scalar-relativistic core potentials, and lighter ones no relativity.", "search": "The learned potential OrbMol-v2 searched each molecule's shapes, conformers and spins. It sought the path from random guesses with the bonds half made, and by drawing the free molecules together, and followed each saddle down on both sides. Isomers of one complex are taken to interconvert freely.", "structures": "The lowest few forms of each molecule and the lowest path's saddles were relaxed in ωB97X-D3(BJ), in def2-TZVP with def2-SVP on C and H. So were that path's intermediates, and the reactants' complex and the deepest one where the potential binds them by over 34 kJ/mol, in one whole spin. That functional also gave the harmonic vibrations (by finite differences), the dipoles, the Mayer bond orders and the Hirshfeld charges, whose free atoms are spherical, spin-restricted Hartree–Fock ones.", "energies": "Single points on those structures in def2-TZVPD, with no counterpoise correction. ωB97M-V is the main method, and each molecule has the spin that is lowest in it. Open shells are unrestricted, and so is a singlet saddle, pair's complex or molecule with a partly filled d shell, where ωB97X-D3(BJ) finds that lower. Those states were tested for stability only in that functional, from which the others start. The d⁰ molecules of Cr, Ru and Os were tested too, unless a doubt says otherwise, but are taken as open shells only where all four functionals prefer that by 8 kJ/mol or more, since exact exchange favours it. Other singlet molecules are restricted and untested. r²SCAN has no exact exchange, and usually puts barriers too low. Spin–orbit coupling is left out, but for the levels of free O, OH and halogen atoms, which are from separate first-order PBE0 runs in our DFT code.", "CCSD(T)": "On restricted Hartree–Fock orbitals with a frozen core, in def2-TZVPP, plus MP2's change on going to def2-QZVPP. It isn't extrapolated to a complete basis. Transition metals' outer s and p shells, and the d shells of Ga to Br and In to I, are correlated in these valence bases with no counterpoise correction, which overbinds their saddles and complexes (by up to 26 kJ/mol, or 39%, in a few tests in MP2).", "thermal_terms": "Ideal gases at 1 bar, of rigid rotors with unscaled harmonic vibrations, each in one conformer. The entropy of modes under about 100 cm⁻¹ is damped by Grimme's formula. All the methods share these terms.", "rates": "Transition-state theory from the free reactants over each saddle, with Eckart's tunnelling. That is in series with their meeting, as hard spheres 5 Å across, and with the products' parting, by detailed balance with such a meeting (or for a single product, with its falling apart at kT/h). They're forward rates, in the limit of high pressure, with any complex in a steady state. An error of 10 kJ/mol changes one eightfold at 300 °C. The shared entropies' error can be tenfold too, and isn't in the spread."}, "known_errors": ["Against measurements on small molecules, ωB97M-V missed three of our five marks. Its reaction enthalpies are off by 7 kJ/mol on average (8%) in 27 cases with no transition metal, which passed, and by 20 (24%) in 14 with one, which missed. Its 16 rates of abstraction are off threefold on average, which passed. Its 12 other rates are off twentyfold, and their changes between like cases by 106%, which missed. The worst are its only two of transition metals: Ti(NMe2)4 with NH3 is ten million times too slow, for no known reason, and Fe(CO)4 with H2, which changes spin, 20,000 times too fast. Its 20 activation energies are off by 7 kJ/mol (42%), which missed. In that order CCSD(T), which lacks that Ti case, is off by 6%, 16%, elevenfold, eightfold and 21%. Four more cases have no calculated rate. Nearly all the rates are of silanes and germanes, and none is of Mo, W, Ru, Rh or Ir, nor of an exchange between centres, a silylation, an addition to an oxo or a transfer of O.", "In 47 random cases with a rate, most of them small, a separate search from other random starts gave one over ten times higher in 1 (2%), by 300,000 times, and over ten times lower in 2.", "DFT refines only the potential's lowest saddle for a stage, unless that fails. "], "molecules": {"SiBr4": {"spin": "singlet", "reacting_bonds": ["Si–Br 2.18 Å, order 1.26"], "charges_e": ["Si +0.25"], "dipole_D": 0.01, "symmetry_number": 12}, "Zn(C2H5)2": {"spin": "singlet", "reacting_bonds": ["Zn–C 1.96 Å, order 0.97"], "charges_e": ["Zn +0.48"], "dipole_D": 0.13, "symmetry_number": 2}, "SiBr3CH2CH3": {"spin": "singlet", "reacting_bonds": ["Si–C 1.85 Å, order 1.14"], "charges_e": ["Si +0.30"], "dipole_D": 2.09, "symmetry_number": 1}, "Zn(C2H5)Br": {"spin": "singlet", "reacting_bonds": ["Zn–Br 2.24 Å, order 1.04"], "charges_e": ["Zn +0.48"], "dipole_D": 2.51, "symmetry_number": 1}}, "reaction_enthalpy_at_298_K_kJ_mol": {"ωB97M-V": -126.5, "PW6B95-D3(BJ)": -125.2, "PBE0-D3(BJ)": -126.4, "r²SCAN-D4": -123.8, "CCSD(T)": -122.6, "range": "3.9 kJ/mol, 3% of their mean size", "signs": "agree"}, "of_which_zero_point_kJ_mol": 4.6, "reaction_entropy_at_298_K_J_mol_K": 9.0, "ωB97M-V_reaction_free_energy_at_1_bar_kJ_mol": {"100 °C": -130.1, "200 °C": -131.2, "300 °C": -132.3, "400 °C": -133.4}, "paths": [{"whole_spin": "singlet", "tries": 224, "path": "The lowest found. A lower one may exist.", "stages": [{"saddle_between": "the reactants' complex and the products' complex, by descents on the potential, whose saddle is like this one", "imaginary_mode_cm-1": "191i", "enthalpy_over_the_free_reactants_at_298_K_kJ_mol": {"ωB97M-V": 82.2, "PW6B95-D3(BJ)": 69.5, "PBE0-D3(BJ)": 73.2, "r²SCAN-D4": 77.7, "range": "12.7 kJ/mol, 17% of their mean size", "signs": "agree"}, "of_which_zero_point_kJ_mol": 2.9, "entropy_at_298_K_J_mol_K": -183.7, "parting": ["Si–Br 2.26 Å, order 1.03", "Zn–C 2.05 Å, order 0.65"], "forming": ["Si–C 2.51 Å, order 0.40", "Zn–Br 2.74 Å, order 0.23"], "other_bonds_between_the_two": ["Br–Zn 2.77 Å, order 0.23", "Si–Zn 2.75 Å, order 0.13"], "charge_on_the_first_reactants_atoms_e": -0.03, "structure_Å": "Br 0.00 0.00 0.00; Si -1.97 -0.27 1.07; Br -1.44 -2.32 1.87; Br -2.39 0.65 3.03; Br -3.75 -0.98 -0.12; Zn -2.21 0.87 -1.43; C -2.44 2.05 0.23; H -1.77 2.25 1.08; H -2.00 2.76 -0.52; C -3.89 2.45 0.51; H -3.96 3.47 0.93; H -4.50 2.43 -0.41; H -4.37 1.77 1.22; C -2.13 0.43 -3.33; H -3.14 0.53 -3.75; H -1.50 1.17 -3.85; C -1.59 -0.99 -3.57; H -0.57 -1.11 -3.19; H -1.57 -1.24 -4.64; H -2.21 -1.75 -3.07"}]}], "rates": {"°C": [100, 200, 300, 400], "log10_rate_constant_cm3_per_molecule_and_s": {"ωB97M-V": [-27.6, -25.0, -23.4, -22.1], "PW6B95-D3(BJ)": [-25.8, -23.6, -22.2, -21.2], "PBE0-D3(BJ)": [-26.3, -24.0, -22.5, -21.4], "r²SCAN-D4": [-27.0, -24.5, -22.9, -21.8], "range": [1.8, 1.4, 1.2, 0.9]}, "ωB97M-V_log10_chance_per_collision": [-18.0, -15.5, -13.8, -12.6], "ωB97M-V_limited_at_300_°C_by": "a saddle", "ωB97M-V_tunnelling_factor_at_the_highest_saddle": [1.0, 1.0, 1.0, 1.0]}, "run_times": ["search over shapes, conformers and spins, with the learned potential OrbMol-v2, 4 runs (5 to 15 atoms): 16 to 30 s each on 4 vCPUs (AMD EPYC).", "ωB97X-D3(BJ) relaxations and vibrations, and single points in four functionals, in PySCF, 3 runs (5 to 15 atoms): 303 to 530 s each on 8 vCPUs (AMD EPYC).", "ωB97X-D3(BJ) relaxations and vibrations, and single points in four functionals, in PySCF (9 atoms): 320 s on 4 vCPUs (AMD EPYC).", "search for a reaction's path, with the learned potential OrbMol-v2, 2 runs (20 atoms): 488 to 792 s each on 16 vCPUs (AMD EPYC, Intel Xeon).", "ωB97X-D3(BJ) saddle search and vibrations, and single points in four functionals, in PySCF (20 atoms): 3,697 s on 16 vCPUs (Intel Xeon).", "CCSD(T) in a triple-zeta basis, and MP2 in that and a quadruple-zeta one, in PySCF, 4 runs (5 to 15 atoms): 351 to 1,601 s each on 16 vCPUs (AMD EPYC, Intel Xeon)."]}